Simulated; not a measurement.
{"material": "P31c Si₃N₄(10-10) on Pnma K₂SO₄(001)", "family": "junctions of semiconductors and insulators", "design": {"substrate": "K2SO4", "film": "Si3N4 P31c", "fit": 1}, "method": "One abrupt interface between two stoichiometric slabs in vacuum, at 0 K, with the film strained to the substrate. Indices are on the axes of each space group's standard setting. Each crystal was relaxed beforehand in r²SCAN+rVV10 in VASP. The learned potential PET-MAD ranked its faces and endings, and with D3 chose the arrangement, and but for magnetic metals and some other magnets set the film's thinning and inner displacements and each slab's far face, which DFT holds as they are. r²SCAN+rVV10 in our DFT code (PAW, 480 eV, dipole correction) relaxed up to 6 Å on each side of the interface, and the same atoms of each slab alone, for up to three pairs of endings. The values are those of the pair with the highest work of separation less the cost of its two cuts, which is the potential's less what the bare slabs gain in DFT. Band edges are those of the unstrained bulk crystals in HSE06, plus any spin–orbit shift from r²SCAN in VASP, lined up by the atoms' potentials in each slab's middle, and followed to the interface along any field there.", "check_against_measurements": {"summary": "The valence offsets were compared with published measurements on 103 pairs, whatever face was measured, and the conduction offsets on 40, many of them derived from measured gaps. They were 0.91 and 0.93 eV off (root mean square). Half of the valence offsets were within 0.38 eV, but 19 missed by over 1 eV, and the worst by 3.9 eV. Sorted afterwards, those with a face that is said to be made neutral by a partly filled plane, or with a warning of a field, did no better than predicting no change, and those with a gap of over 6 eV were about 1.2 eV off. The work and the dipole are unchecked. About a fifth of the library was added after this comparison: most of its magnets, ordered alloys and semimetals, every crystal of over 24 atoms, and those with Pr, Nd or a noble gas.", "properties": {"valence offset": {"bar": "missed, with a mean error in a change of 0.92 eV, against a bar of 0.35 and 1.76 for predicting no change", "least_change_taken_as_resolved": "0.95 eV"}, "conduction offset": {"bar": "missed, with a mean error in a change of 0.70 eV, against a bar of 0.35 and 1.42 for predicting no change", "least_change_taken_as_resolved": "0.95 eV"}}}, "warnings": ["Only those faces of K₂SO₄ that have small cells were tried, so it may have one of lower energy.", "Only those faces of Si₃N₄ that have small cells were tried, so it may have one of lower energy.", "Nothing tests how far the two crystals would react in time, or whether this interface could be grown. Other faces, endings or oxygen contents can give very different values."], "caution": "Some of these results are doubtful; see the notes after them.", "substrate": {"formula": "K2SO4", "space_group": "Pnma", "lattice_lengths_A": [7.375, 5.676, 9.922], "face": "(001)", "cells_in_the_ending": 1, "outer_planes_before_relaxing": "K, O₂ at 0.5 Å, KSO₂ at 1.2 Å, KSO₂ at 2.8 Å", "on_the_relaxed_bare_face": "each element's outermost atom lies at a depth of 0.0 Å for K, 0.4 Å for O and 1.1 Å for S", "hse06_gap_eV": 7.58, "r2scan_rvv10_gap_without_spin_orbit_coupling_eV": 6.41, "spin_orbit_coupling_included": false, "bare_ionisation_energy_eV": 6.33, "bare_electron_affinity_eV": -1.25}, "film": {"formula": "Si3N4", "space_group": "P31c", "lattice_lengths_A": [7.744, 7.744, 5.614], "face": "(10-10)", "cells_in_the_ending": 1, "outer_planes_before_relaxing": "Si, SiN at 0.7 Å, N₄ at 1.2 Å, Si at 1.7 Å (the cut goes through a plane of Si₂, and leaves it partly filled, with Si)", "on_the_relaxed_bare_face": "each element's outermost atom lies at a depth of 0.0 Å for Si and 0.1 Å for N", "note": "The lattice lengths are the unstrained crystal's, and the bare levels the strained film's.", "hse06_gap_eV": 6.14, "r2scan_rvv10_gap_without_spin_orbit_coupling_eV": 5.31, "spin_orbit_coupling_included": false, "bare_ionisation_energy_eV": 6.53, "bare_electron_affinity_eV": 0.39}, "fit": "1 cell of Si₃N₄(10-10) on 1 of K₂SO₄(001), with [0001] along [010], in 41.9 Å² and 140 atoms; the film is strained by +1.1% and −4.8% in the plane and +1.3% along its normal", "values": {"valence_offset_eV": 2.59, "conduction_offset_eV": 1.15, "work_of_separation_J_per_m2": 1.65, "shortest_distance_across_A": 1.74, "interface_dipole_eV": 2.78, "alignment": "staggered (type II), with the lower conduction edge in K₂SO₄ and the higher valence edge in Si₃N₄"}, "standard_errors": {}, "definitions": {"valence_offset_eV": "The film's valence edge less the substrate's.", "conduction_offset_eV": "The film's conduction edge less the substrate's.", "work_of_separation_J_per_m2": "The energy to part the interface into two relaxed slabs, with the film still strained.", "shortest_distance_across_A": "The shortest distance between an atom of the substrate and one of the film.", "interface_dipole_eV": "How far joining raises the film's levels against the substrate's, from where a common vacuum level puts them."}, "search": ["the learned potential PET-MAD, with D3's dispersion, relaxed 32 placings of 2 pairs of endings, and has a work of separation of 1.81 J/m² for this one", "K₂SO₄ ends, before relaxing and in one cell of its face, in K, O₂ at 0.5 Å, KSO₂ at 1.2 Å, KSO₂ at 2.8 Å", "Si₃N₄ ends, before relaxing and in one cell of its face, in Si, SiN at 0.7 Å, N₄ at 1.2 Å, Si at 1.7 Å (the cut goes through a plane of Si₂, and leaves it partly filled, with Si)"], "other_endings": ["in the same DFT with Si₃N₄ ending in N₂, Si₂N at 0.5 Å, Si at 1.1 Å, Si at 1.7 Å (the cut goes through a plane of N₄, and leaves it partly filled, with N₂), which ranks 0.88 J/m² behind: valence offset +2.29 eV, conduction offset +0.85 eV, dipole +4.25 eV and work of separation 0.76 J/m², with a bare ionisation energy of 8.29 eV for Si₃N₄ and Si–O nearest across (its joined cell's furthest atom, of O, moved 1.91 Å; less sure, for a rearranged joined cell and a rearranged bare slab)"], "bonding": "shortest distance across 1.74 Å (Si–O, the film's atom first); contacts within 1.17 times their covalent radii and 0.7 Å of both atoms' shortest: Si–O 4.8 per nm² at 1.74–1.82 Å, N–K 14.3 per nm² at 2.58–3.06 Å, Si–K 2.4 per nm² at 3.21 Å", "structure": {"cell_A": [[5.676, 0.0, 0.0], [0.0, 7.375, 0.0], [0.0, 0.0, 53.76]], "symbols": "K O O K O S O O S O K O O K K O O K O S O O S O K O O K K O O K O S O O S O K O O K K O O K O S O O S O K O O K Si Si N N N N N Si Si Si Si N N N N N N Si Si Si Si N N N N N Si Si Si Si N N N N N Si Si Si Si N N N N N N Si Si Si Si N N N N N Si Si Si Si N N N N N Si Si Si Si N N N N N N Si Si Si Si N N N N N Si Si", "substrate_atoms": 56, "positions_from_the_learned_potential_A": [[1.42, 7.1, 7.23], [5.47, 5.11, 7.67], [3.04, 5.12, 7.66], [4.25, 2.58, 8.31], [4.25, 7.16, 8.17], [4.25, 5.68, 8.3], [1.42, 2.08, 8.46], [4.25, 5.28, 9.74], [1.42, 1.68, 9.9], [1.42, 0.21, 10.03], [1.42, 4.9, 10.02], [0.21, 2.25, 10.56], [2.62, 2.25, 10.55], [4.26, 0.11, 11.14], [4.26, 3.79, 12.1], [0.21, 5.93, 12.64], [2.63, 5.93, 12.64], [1.42, 1.25, 13.22], [1.42, 3.93, 13.28], [1.42, 5.41, 13.32], [4.26, 1.48, 13.51], [1.42, 5.9, 14.72], [4.26, 1.97, 14.91], [4.26, 3.44, 14.94], [4.26, 6.12, 15.01], [5.47, 1.45, 15.59], [3.05, 1.45, 15.59], [1.42, 3.6, 16.11], [1.42, 7.29, 17.07], [5.47, 5.14, 17.6], [3.05, 5.14, 17.6], [4.26, 2.44, 18.18], [4.26, 7.13, 18.24], [4.26, 5.66, 18.28], [1.42, 2.21, 18.47], [4.26, 5.17, 19.68], [1.42, 1.72, 19.87], [1.42, 0.25, 19.91], [1.42, 4.94, 19.97], [0.21, 2.24, 20.55], [2.63, 2.24, 20.55], [4.25, 0.09, 21.04], [4.29, 3.94, 22.01], [0.29, 6.08, 22.51], [2.67, 6.2, 22.97], [1.48, 1.35, 23.02], [1.57, 4.06, 22.85], [1.4, 5.47, 23.28], [4.23, 1.49, 23.51], [1.12, 5.58, 24.73], [4.51, 2.02, 24.82], [5.24, 3.26, 24.85], [3.62, 5.78, 25.57], [5.35, 0.92, 25.55], [3.21, 2.15, 25.58], [0.32, 4.34, 27.16], [3.0, 1.05, 46.53], [0.04, 2.56, 45.97], [4.65, 1.31, 46.41], [1.7, 1.94, 46.04], [5.2, 4.04, 46.23], [3.12, 6.83, 45.96], [0.36, 6.36, 45.62], [4.72, 7.26, 45.37], [1.84, 6.48, 44.86], [1.82, 1.94, 44.22], [0.06, 4.75, 44.82], [1.74, 4.97, 44.12], [0.29, 2.66, 44.08], [4.66, 0.37, 43.71], [1.87, 0.35, 43.68], [3.22, 2.7, 43.7], [4.54, 5.08, 43.53], [3.01, 4.32, 43.2], [4.68, 1.97, 43.17], [4.71, 6.49, 42.58], [1.88, 0.05, 42.02], [3.32, 6.64, 41.57], [0.45, 6.54, 41.59], [2.74, 4.1, 41.49], [4.63, 2.02, 41.43], [1.77, 1.5, 41.11], [3.08, 2.56, 40.82], [3.08, 5.4, 40.42], [0.24, 1.71, 40.31], [0.25, 6.25, 39.9], [4.61, 5.19, 39.61], [1.79, 5.71, 39.3], [5.57, 0.41, 39.24], [3.29, 2.89, 39.13], [0.47, 2.94, 39.11], [4.72, 3.76, 38.66], [1.89, 2.82, 38.13], [1.88, 5.65, 37.56], [0.2, 0.63, 37.55], [1.75, 1.36, 37.27], [0.44, 6.41, 36.99], [4.73, 4.06, 36.97], [1.89, 4.06, 36.96], [3.28, 6.41, 36.94], [4.59, 1.36, 36.66], [3.04, 0.63, 36.38], [4.72, 5.65, 36.37], [4.73, 2.83, 35.8], [1.88, 3.76, 35.27], [3.31, 2.94, 34.82], [0.46, 2.89, 34.8], [2.74, 0.41, 34.69], [4.63, 5.71, 34.63], [1.77, 5.19, 34.32], [3.08, 6.25, 34.03], [3.08, 1.71, 33.62], [0.24, 5.4, 33.52], [0.25, 2.57, 33.11], [4.61, 1.5, 32.82], [1.8, 2.03, 32.51], [5.58, 4.11, 32.44], [3.3, 6.55, 32.34], [0.49, 6.62, 32.33], [4.72, 0.06, 31.9], [1.9, 6.51, 31.32], [1.88, 2.0, 30.77], [0.21, 4.34, 30.74], [1.74, 5.09, 30.37], [0.43, 2.74, 30.19], [4.71, 0.38, 30.25], [1.87, 0.41, 30.21], [3.25, 2.8, 30.15], [4.63, 5.04, 29.79], [3.05, 4.37, 29.38], [4.67, 1.97, 29.69], [4.64, 6.56, 29.02], [1.92, 7.36, 28.53], [3.28, 6.61, 28.08], [0.32, 6.84, 27.97], [2.81, 4.03, 27.73], [4.58, 1.93, 27.92], [1.7, 1.44, 27.53], [3.03, 2.47, 27.35], [0.12, 0.98, 27.22]], "relaxed_positions_A": [[1.42, 7.1, 7.23], [5.47, 5.11, 7.67], [3.04, 5.12, 7.66], [4.25, 2.58, 8.31], [4.25, 7.16, 8.17], [4.25, 5.68, 8.3], [1.42, 2.08, 8.46], [4.25, 5.28, 9.74], [1.42, 1.68, 9.9], [1.42, 0.21, 10.03], [1.42, 4.9, 10.02], [0.21, 2.25, 10.56], [2.62, 2.25, 10.55], [4.26, 0.11, 11.14], [4.26, 3.79, 12.1], [0.21, 5.93, 12.64], [2.63, 5.93, 12.64], [1.42, 1.25, 13.22], [1.42, 3.93, 13.28], [1.42, 5.41, 13.32], [4.26, 1.48, 13.51], [1.42, 5.9, 14.72], [4.26, 1.97, 14.91], [4.26, 3.44, 14.94], [4.26, 6.12, 15.01], [5.47, 1.45, 15.59], [3.05, 1.45, 15.59], [1.42, 3.6, 16.11], [1.42, 7.29, 17.07], [5.47, 5.14, 17.6], [3.05, 5.14, 17.6], [4.26, 2.44, 18.18], [4.26, 7.13, 18.24], [4.26, 5.66, 18.28], [1.42, 2.21, 18.47], [4.26, 5.17, 19.68], [1.42, 1.72, 19.87], [1.42, 0.25, 19.91], [1.42, 4.94, 19.97], [0.21, 2.24, 20.55], [2.63, 2.24, 20.55], [4.25, 0.09, 21.08], [4.29, 3.94, 22.03], [0.31, 6.07, 22.45], [2.69, 6.21, 22.93], [1.48, 1.38, 23.08], [1.6, 4.06, 22.83], [1.42, 5.47, 23.25], [4.22, 1.5, 23.49], [1.13, 5.6, 24.69], [4.51, 2.02, 24.81], [5.26, 3.25, 24.81], [3.64, 5.78, 25.56], [5.33, 0.92, 25.53], [3.21, 2.18, 25.56], [0.32, 4.33, 27.14], [2.99, 1.04, 46.54], [0.03, 2.55, 45.98], [4.64, 1.3, 46.42], [1.69, 1.92, 46.05], [5.19, 4.03, 46.24], [3.11, 6.82, 45.97], [0.36, 6.35, 45.63], [4.71, 7.25, 45.38], [1.83, 6.47, 44.87], [1.81, 1.93, 44.23], [0.05, 4.74, 44.83], [1.73, 4.95, 44.13], [0.28, 2.64, 44.09], [4.65, 0.36, 43.72], [1.86, 0.33, 43.69], [3.21, 2.69, 43.71], [4.53, 5.07, 43.54], [3.0, 4.31, 43.21], [4.67, 1.95, 43.18], [4.7, 6.48, 42.58], [1.87, 0.04, 42.03], [3.31, 6.62, 41.58], [0.44, 6.53, 41.6], [2.73, 4.09, 41.49], [4.62, 2.01, 41.44], [1.76, 1.49, 41.12], [3.08, 2.55, 40.83], [3.07, 5.39, 40.43], [0.23, 1.7, 40.32], [0.24, 6.24, 39.91], [4.6, 5.18, 39.62], [1.78, 5.7, 39.31], [5.56, 0.4, 39.25], [3.28, 2.88, 39.14], [0.46, 2.93, 39.12], [4.71, 3.75, 38.67], [1.88, 2.81, 38.14], [1.88, 5.64, 37.57], [0.19, 0.62, 37.56], [1.75, 1.34, 37.28], [0.44, 6.4, 37.0], [4.73, 4.05, 36.98], [1.89, 4.05, 36.97], [3.27, 6.4, 36.95], [4.58, 1.35, 36.67], [3.03, 0.62, 36.39], [4.72, 5.64, 36.38], [4.72, 2.81, 35.81], [1.87, 3.75, 35.28], [3.3, 2.93, 34.83], [0.45, 2.87, 34.81], [2.73, 0.4, 34.7], [4.62, 5.7, 34.64], [1.76, 5.18, 34.33], [3.08, 6.24, 34.04], [3.07, 1.7, 33.63], [0.23, 5.39, 33.52], [0.24, 2.55, 33.12], [4.6, 1.49, 32.83], [1.79, 2.02, 32.51], [5.58, 4.09, 32.44], [3.29, 6.54, 32.34], [0.48, 6.61, 32.33], [4.71, 0.05, 31.9], [1.89, 6.5, 31.33], [1.87, 1.99, 30.77], [0.2, 4.34, 30.74], [1.73, 5.08, 30.36], [0.42, 2.73, 30.18], [4.7, 0.38, 30.24], [1.87, 0.4, 30.2], [3.24, 2.78, 30.13], [4.62, 5.03, 29.79], [3.03, 4.37, 29.38], [4.66, 1.97, 29.69], [4.63, 6.55, 29.02], [1.92, 7.35, 28.53], [3.28, 6.59, 28.07], [0.32, 6.83, 27.96], [2.81, 4.03, 27.72], [4.58, 1.92, 27.9], [1.71, 1.43, 27.5], [3.03, 2.47, 27.35], [0.12, 0.97, 27.21]], "largest_force_eV_per_A": 0.065}, "notes_on_the_results": {"warnings": ["Alone, the slab of Si₃N₄ has states deep in its gap, as a face that isn't fully reconstructed does. Its bare levels, the dipole and the work may therefore be far from a real surface's, and so may the line-up where the crystals hardly bond.", "The joined cell has rearranged, moving an atom of K in K₂SO₄ by 1.7 Å, and another search could end elsewhere.", "The crystals have begun to react or mix, and the values include that. These atoms have lost at least half of their shortest bonds to their own crystal, and are bonded to the other: 1 K of K₂SO₄ (from O to N)."]}, "run_times": ["structure search with the learned potential PET-MAD and D3 (140 atoms): 682 s on 16 vCPUs (AMD EPYC).", "r²SCAN+rVV10 potentials and edges of a bulk crystal in our DFT code, 2 runs (28 atoms): 8 to 11 s each on 16 vCPUs (AMD EPYC).", "HSE06 band edges of a bulk crystal in our DFT code (28 atoms): 6 s on 60 vCPUs (AMD EPYC).", "HSE06 band edges of a bulk crystal in our DFT code (28 atoms): 12 s on 16 vCPUs (AMD EPYC).", "r²SCAN+rVV10 relaxation of a slab in our DFT code, 5 runs (56 to 140 atoms): 54 to 698 s each on 16 vCPUs (AMD EPYC, Intel Xeon).", "r²SCAN+rVV10 single point of a slab in our DFT code, 5 runs (56 to 140 atoms): 21 to 103 s each on 16 vCPUs (AMD EPYC, Intel Xeon)."]}